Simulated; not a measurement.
{"property": "nucleation of a metal on a surface: a small cluster, flat against heaped", "metal": "Nb", "atoms": 6, "substrate": "hydroxylated α-Al₂O₃(0001), with 15.3 bridging OH per nm²", "series": ["Nb clusters on hydroxylated α-Al₂O₃(0001), with 15.3 bridging OH per nm², by the number of atoms", "Clusters of 6 atoms on hydroxylated α-Al₂O₃(0001), with 15.3 bridging OH per nm², by the metal", "Clusters of 6 Nb atoms, by the substrate"], "slab": "The slab was cut from the bulk crystal, with 4 Al–O₃–Al layers, of which the lowest is held. Each outer Al was replaced by three H. Its back is bare and relaxed. Its cell has 154 atoms.", "method": "Plane-wave PAW DFT, with a dipole correction, a 2×2 k-mesh and 0.03 eV of Gaussian smearing, from which the energies are extrapolated to none. r²SCAN+rVV10 (cutoff 570 eV) chose the structures. PBEsol (510 eV) and rev-vdW-DF2 (510 eV) relaxed those again wherever they give a value, with no wider search. All are on r²SCAN+rVV10's lattice. HSE06+D3(BJ) (510 eV) gives single points on r²SCAN+rVV10's structures. In the DFT code each final energy had a search for lower electronic states with collinear spins, which doesn't try every magnetic order. There is no spin–orbit, zero-point or thermal term, and no vibrations were calculated. The free atom is in each method's lowest state, which needn't be the real atom's.", "search": "The learned potentials PET-MAD-S v1.6.0 and PET-OMat-S v1.0.0 (with D3) and a third one relaxed 510 random, grown and altered starts, and any that split or came within 4.3 Å of its periodic image was dropped. r²SCAN+rVV10 at 450 eV on a 1×1 k-mesh shifted off Γ began to relax 23 of their low structures, and went on with 9, of which 4 had the full settings. A potential also chose some of the relaxations' steps, but every structure here ends on DFT's own forces (at most 0.06 eV/Å, or 0.08 in the other relaxed methods).", "definitions": "A cluster is heaped if an atom sits on top of others, or stands over 1.2 Å above one and clearly further from the slab, so an upright one counts. Any other is called flat, and can be tilted, puckered or even three-dimensional. Either may be a saddle. One under which a bond of the slab has parted counts apart, as reacted. Reactions, alloying and defects weren't searched for. But for their difference, the energies are of the lower of flat and heaped, and a positive binding is a gain.", "known_errors": "This method missed our own marks against measurements. In r²SCAN+rVV10, dimers' binding on metals had a median error of 47% (0.09 eV; always guessing the measured median gives 34%), too strong in 6 of 14, with the right sign in 10 of 11 changes over 0.1 eV. Lone atoms' binding, nearly all on metals, had a median error of 26% (0.53 eV; always guessing the measured median gives 15%), too strong in 21 of 26, with the right sign in 48 of 62 changes over 0.1 eV. Whether the flat cluster of six is the lower gave the observed wetting in 50 of 59 pairs, and wrongly said 'wets' in 9 and 'does not wet' in 0, while guessing that metals alone are wetted gets 50. No nitride, silica or passivated face was among these. A search of twice the effort from another seed, on 25 random pairs of this sort, ended over 0.1 eV lower for 8 of 129 structures and as much higher for 1 (by at most 1.2 eV, or 11% of that one's binding against free atoms). It found 6 forms that the first hadn't, and missed 3. With a denser mesh (and a metal one layer thicker) or a wider sheet, the binding per atom of 12 clusters of four against free atoms moved by at most 0.09 eV (2%). Heaped less flat moved by at most 0.11 eV (10% of its mean size), but for one case whose new search missed the lowest heap, by 2.0 eV.", "doubts": ["Some of these results are doubtful; see the notes after them."], "note": "Its flat form's atoms differ in height by 1.1 Å, so that form isn't a level layer.", "energies_eV": {"heaped less flat, for the whole cluster (positive if flat is lower)": {"r²SCAN+rVV10": -2.2, "PBEsol": -2.29, "rev-vdW-DF2": -2.2, "HSE06+D3(BJ)": -2.26}, "binding per atom, against lone adatoms": {"r²SCAN+rVV10": 2.74, "PBEsol": 3.68, "rev-vdW-DF2": 3.4, "HSE06+D3(BJ)": 2.59}, "binding of the last atom, against a lone adatom": {"r²SCAN+rVV10": 3.63, "PBEsol": 4.61, "rev-vdW-DF2": 4.16}, "energy per atom over the bulk metal": {"r²SCAN+rVV10": 2.56, "PBEsol": 2.57, "rev-vdW-DF2": 2.46}, "binding per atom, against free atoms": {"r²SCAN+rVV10": 4.2, "PBEsol": 5.13, "rev-vdW-DF2": 4.88, "HSE06+D3(BJ)": 4.15}, "binding against two clusters, of 4 and 2 atoms": {"r²SCAN+rVV10": 4.92, "PBEsol": 5.29, "rev-vdW-DF2": 4.84, "HSE06+D3(BJ)": 4.82}, "binding against two clusters, of 3 and 3 atoms": {"r²SCAN+rVV10": 5.91, "PBEsol": 6.03, "rev-vdW-DF2": 5.66}}, "agreement_on_the_sign": {"heaped less flat, for the whole cluster (positive if flat is lower)": "all 4 methods agree", "binding per atom, against lone adatoms": "all 4 methods agree"}, "reacted_over_the_lowest_intact_in_r²SCAN+rVV10_eV": -1.64, "structures_in_r²SCAN+rVV10": {"surface_cell_ang": [[12.58, 0.0], [-6.29, 10.89]], "flat": {"shape": "three-dimensional", "raised_atoms": 0, "distances_between_neighbours_ang": [2.25, 2.26, 2.42, 2.42, 2.5, 2.57, 2.57, 2.78, 2.79], "each_atom's_nearest_in_the_slab_ang": ["H 2.16, O 2.39", "O 2.32, H 2.66", "H 2.73, H 2.91, H 3.05", "H 2.66, H 2.83", "O 2.37, H 2.50, H 2.54", "O 2.27"], "heights_over_the_clean_slab's_highest_atom_but_H_ang": [2.35, 2.32, 3.31, 3.35, 2.26, 2.28], "largest_move_of_a_slab_atom_but_H_ang": 0.13, "bader_charge_e": 0.56, "atoms'_Hirshfeld_moments_muB": [-0.5, 0.8, -0.2, -0.2, 0.7, -0.5], "moment_of_the_cell_muB": 0.0, "highest_filled_and_lowest_empty_level_on_the_mesh_from_the_vacuum_eV": [-3.82, -3.28], "binding_within_the_cluster_lifted_off_and_frozen_eV": 18.94, "binding_of_that_frozen_cluster_to_the_slab_eV": 4.09, "distance_to_its_periodic_image_ang": 6.9, "atoms_from_its_middle_ang": ["Nb -2.88 -0.30 -0.29", "Nb -1.46 1.46 -0.33", "Nb -0.79 -1.04 0.67", "Nb 0.77 1.00 0.70", "Nb 1.51 -1.46 -0.39", "Nb 2.85 0.35 -0.36"], "nearest_slab_atoms_ang": ["H -1.64 -1.00 -1.92", "O 2.88 0.49 -2.63", "O -1.60 1.98 -2.59", "O 1.98 -2.13 -2.61", "O -2.33 -0.68 -2.59", "H 0.39 0.25 -1.82", "H 1.06 -1.86 -2.85", "H 3.61 1.14 -2.76", "H -0.85 2.61 -2.70", "H -4.06 1.67 -1.77", "H 1.26 2.24 -1.79", "H -0.88 -2.64 -1.77", "H -3.21 -2.83 -1.77", "H -4.60 -0.43 -2.69", "H 4.79 -1.40 -1.76", "O 0.30 0.02 -2.79", "H -3.16 3.80 -1.76", "H 1.32 -4.38 -1.80", "O -4.22 1.54 -2.72"]}, "heaped": {"shape": "three-dimensional", "raised_atoms": 3, "distances_between_neighbours_ang": [2.3, 2.41, 2.41, 2.47, 2.49, 2.51, 2.51, 2.73, 2.89, 2.9, 2.93, 2.95], "each_atom's_nearest_in_the_slab_ang": ["O 2.35", "O 2.32", "O 2.29, H 2.46, H 2.62", "H 4.36", "H 2.70", "H 2.58"], "heights_over_the_clean_slab's_highest_atom_but_H_ang": [2.32, 2.29, 2.06, 4.51, 3.37, 3.37], "largest_move_of_a_slab_atom_but_H_ang": 0.18, "bader_charge_e": 0.42, "atoms'_Hirshfeld_moments_muB": [0.5, 0.3, -0.1, 0.0, 0.6, 0.6], "moment_of_the_cell_muB": 2.0, "highest_filled_and_lowest_empty_level_on_the_mesh_from_the_vacuum_eV": [-3.54, -2.83], "binding_within_the_cluster_lifted_off_and_frozen_eV": 21.79, "binding_of_that_frozen_cluster_to_the_slab_eV": 3.43, "distance_to_its_periodic_image_ang": 8.9, "atoms_from_its_middle_ang": ["Nb -1.58 -0.89 -0.66", "Nb -1.16 1.37 -0.70", "Nb 1.28 -0.23 -0.93", "Nb 0.09 -0.02 1.52", "Nb 0.35 -2.12 0.38", "Nb 1.01 1.89 0.39"], "nearest_slab_atoms_ang": ["O 0.68 -0.48 -3.13", "O -1.15 1.60 -3.01", "O -1.97 -1.02 -2.97", "H 1.44 1.89 -2.16", "H 0.79 -1.45 -3.20", "H -0.40 2.22 -3.12", "O 3.11 -0.07 -2.89", "H -0.33 -2.89 -2.12", "H -2.90 -0.72 -3.03", "H -3.66 1.32 -2.10", "H 2.40 -2.72 -2.12", "H 3.66 0.71 -2.71", "O 1.55 1.98 -3.15", "H 0.03 4.16 -2.14"]}, "reacted": {"shape": "three-dimensional", "distances_between_neighbours_ang": [2.27, 2.39, 2.53, 2.62, 2.63, 2.65, 2.67, 2.69, 2.73, 2.78, 2.79, 2.99], "each_atom's_nearest_in_the_slab_ang": ["O 2.30, O 2.40, H 2.43, H 2.56, O 2.62", "H 1.98", "H 3.56", "H 3.95", "H 2.00, O 2.50", "O 2.15"], "heights_over_the_clean_slab's_highest_atom_but_H_ang": [1.85, 3.39, 4.08, 4.31, 2.49, 1.73], "slab_bonds_parted": {"H–O": 1}, "largest_move_of_a_slab_atom_but_H_ang": 0.15, "bader_charge_e": 1.48, "atoms'_Hirshfeld_moments_muB": [1.5, -0.2, -0.2, -0.1, 1.0, -0.3], "moment_of_the_cell_muB": 2.0, "highest_filled_and_lowest_empty_level_on_the_mesh_from_the_vacuum_eV": [-3.48, -2.83], "distance_to_its_periodic_image_ang": 9.0, "atoms_from_its_middle_ang": ["Nb -0.57 1.84 -1.12", "Nb -1.50 -0.06 0.41", "Nb 0.79 1.35 1.10", "Nb 0.92 -0.90 1.34", "Nb -0.62 -2.09 -0.49", "Nb 0.98 -0.15 -1.24"], "nearest_slab_atoms_ang": ["H -2.47 -1.36 -0.74", "O -0.05 0.60 -2.98", "O -1.91 2.51 -3.00", "H 1.48 2.66 -2.14", "O 1.83 -1.72 -2.96", "O 2.52 0.83 -2.93", "O -1.03 -2.21 -2.95", "H 2.22 -2.14 -2.17", "H -1.28 3.24 -3.14", "O 0.97 2.94 -2.93", "H -0.31 -1.56 -3.07", "H -2.46 -0.41 -2.14", "H 1.02 -3.94 -2.12", "Al -1.54 0.92 -3.92", "H 3.27 1.44 -2.81", "H -3.44 -2.31 -2.11", "Al 1.13 1.44 -4.20", "Al 2.97 -0.64 -3.92"]}}, "states_in_HSE06+D3(BJ)": {"flat": {"moment_of_the_cell_muB": 0.0, "highest_filled_and_lowest_empty_level_on_the_mesh_from_the_vacuum_eV": [-3.9, -2.94]}, "heaped": {"moment_of_the_cell_muB": 2.0, "highest_filled_and_lowest_empty_level_on_the_mesh_from_the_vacuum_eV": [-3.53, -2.61]}, "clean slab": {"band_edges_from_the_vacuum_on_a_3x3_mesh_through_Gamma_eV": [-6.32, -0.63]}, "D3's_part_of_heaped_less_flat_which_can_jump_with_coordination_eV": 0.27}, "lone_adatom": {"binding_against_the_free_atom_eV": {"r²SCAN+rVV10": 1.46, "PBEsol": 1.45, "rev-vdW-DF2": 1.48, "HSE06+D3(BJ)": 1.56}, "in_r²SCAN+rVV10": {"each_atom's_nearest_in_the_slab_ang": ["O 2.22"], "heights_over_the_clean_slab's_highest_atom_but_H_ang": [2.21], "largest_move_of_a_slab_atom_but_H_ang": 0.07, "bader_charge_e": 0.09, "atoms'_Hirshfeld_moments_muB": [4.4], "moment_of_the_cell_muB": 5.0, "highest_filled_and_lowest_empty_level_on_the_mesh_from_the_vacuum_eV": [-3.16, -1.63]}}, "free_atom's_unpaired_electrons": {"r²SCAN+rVV10": 5.0, "PBEsol": 5.0, "rev-vdW-DF2": 5.0, "HSE06+D3(BJ)": 5.0}, "bulk_metal_cohesive_energy_eV": {"r²SCAN+rVV10": 6.76, "PBEsol": 7.7, "rev-vdW-DF2": 7.34}, "clean_slab_in_r²SCAN+rVV10": {"band_edges_from_the_vacuum_on_a_3x3_mesh_through_Gamma_eV": [-5.57, -0.57]}, "other_runs": "Those of the lone adatom, the clean slab and the other references are in this pair's record of two atoms, and each smaller cluster's in its own.", "notes_on_the_results": {"doubts": ["Under the flat cluster of 5, a slab atom over 4.5 Å away moved by 1.6 Å, so its energy may include a change of the surface itself.", "Under the heaped cluster, a slab atom over 4.5 Å away moved by 1.6 Å, so its energy may include a change of the surface itself.", "With 1, 2, 3, 4, 5 and 6 Nb a reacted structure lies lower in r²SCAN+rVV10, so the intact ones that the energies use are only metastable.", "The program questioned the state or energy of the flat cluster in r²SCAN+rVV10 (unconfirmed_state), the free atom in PBEsol (fractionally_occupied_shell) and the free atom in rev-vdW-DF2 (fractionally_occupied_shell)."]}, "run_times": ["relaxations with a learned potential, and not DFT, 4 runs (160 atoms): 2 to 59 s each on one shared H100.", "search for a cluster's structures on the learned potential PET-MAD-S v1.6.0 (160 atoms): 1,277 s on 8 vCPUs (Intel Xeon).", "search for a cluster's structures on the learned potential PET-OMat-S v1.0.0 (160 atoms): 1,468 s on 8 vCPUs (Intel Xeon).", "r²SCAN+rVV10 points of a first look at a cluster, in the DFT code, 7 runs (160 atoms): 16 to 28 s each on one H100.", "r²SCAN+rVV10 points of a first look at a cluster (first steps chosen on PET-MAD-S v1.6.0, corrected to them), in the DFT code, 7 runs (160 atoms): 27 to 36 s each on one H100.", "r²SCAN+rVV10 points of a first look at a cluster (first steps chosen on PET-OMat-S v1.0.0, corrected to them), in the DFT code, 9 runs (160 atoms): 25 to 40 s each on one H100.", "r²SCAN+rVV10 points that relax a cluster, in the DFT code, 2 runs (160 atoms): 27 to 30 s each on one H100.", "r²SCAN+rVV10 points that relax a cluster (first steps chosen on PET-OMat-S v1.0.0, corrected to them), in the DFT code, 4 runs (160 atoms): 29 to 162 s each on one H100.", "r²SCAN+rVV10 points that relax a cluster (first steps chosen on PET-MAD-S v1.6.0, corrected to them), in the DFT code, 3 runs (160 atoms): 33 to 37 s each on one H100.", "r²SCAN+rVV10 points that relax a cluster, with the search for lower states, in the DFT code (160 atoms): 145 s on one H100.", "r²SCAN+rVV10 points that relax a cluster, with the search for lower states (first steps chosen on PET-MAD-S v1.6.0, corrected to them), in the DFT code, 3 runs (160 atoms): 59 to 82 s each on one H100.", "PBEsol points that relax a cluster, with the search for lower states, in the DFT code (160 atoms): 75 s on one H100.", "rev-vdW-DF2 points that relax a cluster, with the search for lower states, in the DFT code (160 atoms): 57 s on one H100.", "HSE06+D3(BJ) single point of a cluster on its slab, with the search for lower states, in the DFT code, 2 runs (160 atoms): 77 to 179 s each on one H100.", "r²SCAN+rVV10 single points of a cluster lifted off its slab, with the search for lower states, in the DFT code, 2 runs (6 atoms): 13 to 22 s each on one H100.", "PBEsol points that relax a cluster, with the search for lower states (first steps chosen on PET-MAD-S v1.6.0, corrected to them), in the DFT code (160 atoms): 49 s on one H100.", "rev-vdW-DF2 points that relax a cluster, with the search for lower states (first steps chosen on PET-MAD-S v1.6.0, corrected to them), in the DFT code (160 atoms): 71 s on one H100."]}